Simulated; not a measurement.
{"formula": "Li2BaCu2P2", "space_group": "R-3m", "property": "orbital make-up of the electronic states", "method": {"name": "r²SCAN, with Löwdin's projections of the states", "program": "our DFT code", "known_error": "In our tests on 61 crystals, our DFT code and VASP agreed within 0.05 eV on a centre and 1 point on a share nine times in ten, but another choice of orbitals often changes a share by 10 to 60% of itself, and typically moves a centre by 0.1 eV, or by 0.3 for an early metal's d and 0.7 for a metal's p."}, "notes": ["Our DFT code projects the states on free atoms' orbitals, made orthogonal by Löwdin's method, and our own script averages over energy, so counts and shares are approximate.", "A shell's centre is the mean energy of the middle 80% of its filled states, over all its element's atoms, and its marks are the means around their 10% and 90% points. Its count includes its share of the bonds, so a formally empty shell has one too.", "Energies are from the Fermi level, and states are counted down to −12 eV, or −17 for Ba 5p and P 3p. A shell may have gaps between its marks, so its centre is a mean and needn't be a level. Weight in a distant band can pull a mark far out, and the centre too.", "Densities of states are of both spins, and are converged to about 5%, except beside narrow peaks and in dips. Those at the Fermi level are averaged over about 0.1 eV, so beside a steep edge they take in its tail.", "The rest of the states lies in shells that aren't named, such as most elements' outer s, or in no orbital, as between the atoms. Most metals' empty p shells aren't projected on, so their neighbours' counts and shares take in part of that weight.", "The empty d shell of Ba is projected on for the shares, and not for the counts.", "The d shell of Ba is wide enough to take in part of the neighbours' states, so its weight at the Fermi level can be too high.", "These states are calculated without spin–orbit coupling, which would split Ba 5p."], "structure": {"cell": {"a": 4.09, "c": 25.208}, "sites": [["Li", "6c", 0, 0, 0.1394], ["Ba", "3a", 0, 0, 0], ["Cu", "6c", 0, 0, 0.4317], ["P", "6c", 0, 0, 0.2412]], "relaxed_in": "r²SCAN", "starting_structure": "a guess, made by putting other elements into another crystal's structure, and relaxing or resizing it with learned potentials"}, "values": {"filled_shells": {"Ba 5p": {"electrons_per_atom": 6.0, "centre_eV": -13.84, "lower_mark_eV": -14.3, "upper_mark_eV": -12.7}, "Cu 3d": {"electrons_per_atom": 9.8, "centre_eV": -3.15, "lower_mark_eV": -4.2, "upper_mark_eV": -2.0}, "P 3p": {"electrons_per_atom": 4.7, "centre_eV": -3.11, "lower_mark_eV": -5.2, "upper_mark_eV": -1.2}}, "states_at_the_fermi_level_per_eV_per_atom": 0.15, "mean_states_per_eV_per_atom_in_ranges_from_the_fermi_level": {"−1.5 to 0 eV": 0.3, "−0.3 to 0 eV": 0.15, "0 to 0.3 eV": 0.17, "0 to 1.5 eV": 0.19}, "shares_at_the_fermi_level_percent": {"Ba 5d": 35, "P 3p": 32, "Cu 3d": 16, "the rest": 17}, "states_at_the_fermi_level_per_eV_per_atom_of_its_element": {"Ba 5d": 0.38, "Cu 3d": 0.084, "P 3p": 0.17}}, "ground_state": {"method": "r²SCAN", "program": "our DFT code", "energy_above_hull_meV_per_atom": 0, "magnetic_order": "none"}, "notes_on_the_results": {"notes": ["Within 1.5 eV of the Fermi level the density of states, per eV and atom and averaged over about 0.1 eV, is highest (0.82) at −1.35 eV. Within 1.5 eV of the Fermi level it is lowest (0.14) at −0.35 eV."]}, "run_times": {"this_property": ["Our DFT code, r²SCAN single point with density of states, 2 runs (7 atoms, 10×10×10 k-mesh, 19×19×19 k-mesh for the density of states): 10 to 40 s each on 16 vCPUs.", "Of these, the runs added for the analysis of the shells (methods run: r²SCAN) used 11 vCPU-minutes.", "Of these, the runs added for the analysis of the Fermi level (methods run: r²SCAN) used 2.7 vCPU-minutes.", "A calculation may also rest on runs that weren't added for it."]}}